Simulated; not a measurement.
{"series": "Whole layers of Fe", "what_changes": "the substrate", "about": "These values are gathered from the members' own records, and the series may have further members that aren't given here. A pair of members is compared in the methods that have both. The methods disagree on it if two put it in opposite orders, each by more than any stated margin, and it's otherwise too close to tell if one is within that margin. Signs are counted likewise. A percentage is null where the mean size is within the margin. Agreement between methods doesn't show that they're right.", "quantities": [{"quantity": "layer 1's energy per atom over the bulk metal, in eV", "methods_and_checks": ["Slab DFT in our DFT code, on pseudomorphic layers in the face's smallest cell, whose stacking r²SCAN+rVV10 chose and each method relaxed (VASP's values are single points). A negative first layer wets. This method missed our own mark against measurements. In r²SCAN+rVV10 the first layer's sign gave the observed growth in 29 of 35 pairs, and wrongly said 'wets' in 1 and 'does not wet' in 5, while guessing that metals alone are wetted gets 29. Most of the latter misses are cobalt's. Real growth needn't be in equilibrium, and no nitride or carbide was among those pairs. On twelve of their own faces, metals' layers, which should be zero, were within 0.04 eV of it (about 1% of their cohesive energies). The smallest cell can hold a layer that isn't stable. "], "members": [{"member": "Ag(100)", "r²SCAN+rVV10": 1.35, "PBEsol": 1.56, "rev-vdW-DF2": 1.5, "RPBE": 1.45}, {"member": "Ag(110)", "note": "Its own record lists doubts.", "r²SCAN+rVV10": 1.45, "PBEsol": 1.68, "rev-vdW-DF2": 1.63, "RPBE": 1.58}, {"member": "Ag(111)", "r²SCAN+rVV10": 1.26, "PBEsol": 1.44, "rev-vdW-DF2": 1.39, "RPBE": 1.35}, {"member": "Au(100)", "r²SCAN+rVV10": 0.95, "PBEsol": 1.19, "rev-vdW-DF2": 1.14, "RPBE": 1.08}, {"member": "Au(110)", "note": "A stack of 1 under which the substrate had torn or sheared, by over 0.8 Å, was 0.08 eV lower in r²SCAN+rVV10, and was set aside. Its own record lists doubts.", "r²SCAN+rVV10": 0.74, "PBEsol": 1.05, "rev-vdW-DF2": 1.0, "RPBE": 0.93}, {"member": "Au(111)", "r²SCAN+rVV10": 1.03, "PBEsol": 1.23, "rev-vdW-DF2": 1.17, "RPBE": 1.1}, {"member": "Co(0001)", "note": "Its own record lists doubts.", "r²SCAN+rVV10": 0.17, "PBEsol": 0.21, "rev-vdW-DF2": 0.2, "RPBE": 0.2}, {"member": "Cu(100)", "r²SCAN+rVV10": 0.52, "PBEsol": 0.69, "rev-vdW-DF2": 0.68, "RPBE": 0.61}, {"member": "Cu(110)", "r²SCAN+rVV10": 0.74, "PBEsol": 0.89, "rev-vdW-DF2": 0.88, "RPBE": 0.81}, {"member": "Cu(111)", "r²SCAN+rVV10": 0.54, "PBEsol": 0.62, "rev-vdW-DF2": 0.61, "RPBE": 0.56}, {"member": "Ir(100)", "r²SCAN+rVV10": -0.33, "PBEsol": -0.12, "rev-vdW-DF2": -0.14, "RPBE": -0.2}, {"member": "Ir(110)", "r²SCAN+rVV10": -0.82, "PBEsol": -0.5, "rev-vdW-DF2": -0.5, "RPBE": -0.54}, {"member": "Ir(111)", "note": "Its own record lists doubts.", "r²SCAN+rVV10": -0.04, "PBEsol": 0.15, "rev-vdW-DF2": 0.11, "RPBE": 0.06}, {"member": "Mo(100)", "note": "Its own record lists doubts.", "r²SCAN+rVV10": -0.23, "PBEsol": -0.17, "rev-vdW-DF2": -0.17, "RPBE": -0.16}, {"member": "Mo(110)", "note": "Its own record lists doubts.", "r²SCAN+rVV10": -0.01, "PBEsol": 0.07, "rev-vdW-DF2": 0.02, "RPBE": -0.04}, {"member": "Nb(110)", "r²SCAN+rVV10": 0.32, "PBEsol": 0.38, "rev-vdW-DF2": 0.3, "RPBE": 0.2}, {"member": "Os(0001)", "r²SCAN+rVV10": -0.01, "PBEsol": 0.12, "rev-vdW-DF2": 0.08, "RPBE": 0.03}, {"member": "Pd(100)", "note": "Its own record lists doubts.", "r²SCAN+rVV10": 0.16, "PBEsol": 0.39, "rev-vdW-DF2": 0.34, "RPBE": 0.3}, {"member": "Pd(110)", "note": "Its own record lists doubts.", "r²SCAN+rVV10": -0.25, "PBEsol": 0.02, "rev-vdW-DF2": -0.02, "RPBE": -0.03}, {"member": "Pd(111)", "note": "Its own record lists doubts.", "r²SCAN+rVV10": 0.22, "PBEsol": 0.44, "rev-vdW-DF2": 0.39, "RPBE": 0.35}, {"member": "Pt(100)", "note": "Its own record lists doubts.", "r²SCAN+rVV10": -0.19, "PBEsol": 0.1, "rev-vdW-DF2": 0.05, "RPBE": -0.01}, {"member": "Pt(110)", "note": "Its own record lists doubts.", "r²SCAN+rVV10": -0.84, "PBEsol": -0.41, "rev-vdW-DF2": -0.44, "RPBE": -0.49}, {"member": "Pt(111)", "note": "Its own record lists doubts.", "r²SCAN+rVV10": 0.02, "PBEsol": 0.3, "rev-vdW-DF2": 0.24, "RPBE": 0.17}, {"member": "Re(0001)", "note": "Its own record lists doubts.", "r²SCAN+rVV10": 0.16, "PBEsol": 0.24, "rev-vdW-DF2": 0.26, "RPBE": 0.18}, {"member": "Rh(100)", "r²SCAN+rVV10": -0.11, "PBEsol": 0.12, "rev-vdW-DF2": 0.08, "RPBE": 0.03}, {"member": "Rh(110)", "note": "Its own record lists doubts.", "r²SCAN+rVV10": -0.47, "PBEsol": -0.17, "rev-vdW-DF2": -0.2, "RPBE": -0.24}, {"member": "Rh(111)", "note": "Its own record lists doubts.", "r²SCAN+rVV10": 0.04, "PBEsol": 0.23, "rev-vdW-DF2": 0.18, "RPBE": 0.14}, {"member": "Ru(0001)", "note": "Its own record lists doubts.", "r²SCAN+rVV10": 0.1, "PBEsol": 0.21, "rev-vdW-DF2": 0.16, "RPBE": 0.13}, {"member": "Ta(110)", "r²SCAN+rVV10": 0.12, "PBEsol": 0.2, "rev-vdW-DF2": 0.14, "RPBE": 0.03}, {"member": "Ti(0001)", "note": "Its own record lists doubts.", "r²SCAN+rVV10": 0.41, "PBEsol": 0.27, "rev-vdW-DF2": 0.23, "RPBE": 0.22}, {"member": "TiN(111), with a full layer of O in the places of the next N", "r²SCAN+rVV10": 1.62, "PBEsol": 2.04, "rev-vdW-DF2": 1.78, "RPBE": 1.67}, {"member": "V(100)", "note": "Its own record lists doubts.", "r²SCAN+rVV10": -0.14, "PBEsol": -0.13, "rev-vdW-DF2": -0.16, "RPBE": -0.17}, {"member": "V(110)", "note": "Its own record lists doubts.", "r²SCAN+rVV10": -0.08, "PBEsol": -0.11, "rev-vdW-DF2": -0.13, "RPBE": -0.16}, {"member": "W(100)", "note": "Its own record lists doubts.", "r²SCAN+rVV10": -0.61, "PBEsol": -0.62, "rev-vdW-DF2": -0.59, "RPBE": -0.61}, {"member": "W(110)", "r²SCAN+rVV10": -0.17, "PBEsol": -0.07, "rev-vdW-DF2": -0.11, "RPBE": -0.19}, {"member": "Zn(0001)", "r²SCAN+rVV10": 0.99, "PBEsol": 1.03, "rev-vdW-DF2": 1.01, "RPBE": 0.94}, {"member": "bare MgO(100)", "r²SCAN+rVV10": 2.13, "PBEsol": 2.53, "rev-vdW-DF2": 2.34}, {"member": "bare TaC(100)", "r²SCAN+rVV10": 0.95, "PBEsol": 1.11, "rev-vdW-DF2": 1.03, "RPBE": 0.96}, {"member": "bare TiC(100)", "r²SCAN+rVV10": 0.97, "PBEsol": 1.21, "rev-vdW-DF2": 1.1, "RPBE": 1.0}, {"member": "bare TiN(100)", "r²SCAN+rVV10": 1.26, "PBEsol": 1.47, "rev-vdW-DF2": 1.34, "RPBE": 1.3}, {"member": "bare TiN(111), ending in Ti", "note": "Its own record lists doubts.", "r²SCAN+rVV10": 0.39, "PBEsol": 0.61, "rev-vdW-DF2": 0.44, "RPBE": 0.3}, {"member": "bare ZrN(100)", "r²SCAN+rVV10": 1.25, "PBEsol": 1.58, "rev-vdW-DF2": 1.44, "RPBE": 1.36}, {"member": "fcc Co(100)", "note": "Its own record lists doubts.", "r²SCAN+rVV10": 0.05, "PBEsol": 0.06, "rev-vdW-DF2": 0.05, "RPBE": 0.03}, {"member": "fcc Co(110)", "r²SCAN+rVV10": -0.15, "PBEsol": 0.01, "rev-vdW-DF2": 0.0, "RPBE": -0.03}, {"member": "fcc Co(111)", "note": "Its own record lists doubts.", "r²SCAN+rVV10": 0.12, "PBEsol": 0.22, "rev-vdW-DF2": 0.2, "RPBE": 0.19}, {"member": "graphene", "r²SCAN+rVV10": 1.65, "PBEsol": 1.78, "rev-vdW-DF2": 1.61}, {"member": "monolayer h-BN", "r²SCAN+rVV10": 1.66, "PBEsol": 1.63, "rev-vdW-DF2": 1.58}], "agreement": {"margin": 0.04, "PBEsol against r²SCAN+rVV10": {"on_each_member's_sign": {"agree": 38, "disagree": 2, "too_close_to_tell": 7}, "on_each_pair's_order": {"agree": 978, "disagree": 23, "too_close_to_tell": 80}, "mean_difference": 0.168, "mean_absolute_difference_as_percent_of_the_mean_size": 29.9, "mean_absolute_difference_in_changes_between_members_as_percent_of_their_mean_size": 17.6}, "rev-vdW-DF2 against r²SCAN+rVV10": {"on_each_member's_sign": {"agree": 38, "disagree": 2, "too_close_to_tell": 7}, "on_each_pair's_order": {"agree": 976, "disagree": 17, "too_close_to_tell": 88}, "mean_difference": 0.114, "mean_absolute_difference_as_percent_of_the_mean_size": 22.1, "mean_absolute_difference_in_changes_between_members_as_percent_of_their_mean_size": 15.3}, "RPBE against r²SCAN+rVV10": {"on_each_member's_sign": {"agree": 33, "disagree": 0, "too_close_to_tell": 11}, "on_each_pair's_order": {"agree": 840, "disagree": 16, "too_close_to_tell": 90}, "mean_difference": 0.0668, "mean_absolute_difference_as_percent_of_the_mean_size": 19.6, "mean_absolute_difference_in_changes_between_members_as_percent_of_their_mean_size": 16.9}}}, {"quantity": "layer 2's energy per atom over the bulk metal, in eV", "methods_and_checks": ["Slab DFT in our DFT code, on pseudomorphic layers in the face's smallest cell, whose stacking r²SCAN+rVV10 chose and each method relaxed (VASP's values are single points). A negative first layer wets. This method missed our own mark against measurements. In r²SCAN+rVV10 the first layer's sign gave the observed growth in 29 of 35 pairs, and wrongly said 'wets' in 1 and 'does not wet' in 5, while guessing that metals alone are wetted gets 29. Most of the latter misses are cobalt's. Real growth needn't be in equilibrium, and no nitride or carbide was among those pairs. On twelve of their own faces, metals' layers, which should be zero, were within 0.04 eV of it (about 1% of their cohesive energies). The smallest cell can hold a layer that isn't stable. "], "members": [{"member": "Ag(100)", "r²SCAN+rVV10": -0.12, "PBEsol": -0.11, "rev-vdW-DF2": -0.14, "RPBE": -0.19}, {"member": "Ag(110)", "note": "In r²SCAN+rVV10's stack of 2, the two layers differ in height by only 0.58 Å, and so are really one denser, buckled layer. The misfit strain of the open face doesn't describe it, and an energy that uses this stack includes that change of structure. Its own record lists doubts.", "r²SCAN+rVV10": 0.54, "PBEsol": 0.56, "rev-vdW-DF2": 0.52, "RPBE": 0.49}, {"member": "Ag(111)", "r²SCAN+rVV10": -0.01, "PBEsol": 0.07, "rev-vdW-DF2": 0.02, "RPBE": -0.03}, {"member": "Au(100)", "r²SCAN+rVV10": -0.1, "PBEsol": -0.06, "rev-vdW-DF2": -0.08, "RPBE": -0.12}, {"member": "Au(110)", "note": "In r²SCAN+rVV10's stack of 2, the two layers differ in height by only 0.59 Å, and so are really one denser, buckled layer. The misfit strain of the open face doesn't describe it, and an energy that uses this stack includes that change of structure. A stack of 1 under which the substrate had torn or sheared, by over 0.8 Å, was 0.08 eV lower in r²SCAN+rVV10, and was set aside. Its own record lists doubts.", "r²SCAN+rVV10": 0.79, "PBEsol": 0.85, "rev-vdW-DF2": 0.79, "RPBE": 0.75}, {"member": "Au(111)", "r²SCAN+rVV10": -0.04, "PBEsol": 0.09, "rev-vdW-DF2": 0.04, "RPBE": -0.02}, {"member": "Co(0001)", "note": "Its own record lists doubts.", "r²SCAN+rVV10": 0.09, "PBEsol": 0.15, "rev-vdW-DF2": 0.12, "RPBE": 0.07}, {"member": "Cu(100)", "r²SCAN+rVV10": -0.04, "PBEsol": 0.05, "rev-vdW-DF2": 0.03, "RPBE": 0.0}, {"member": "Cu(110)", "r²SCAN+rVV10": -0.08, "PBEsol": 0.02, "rev-vdW-DF2": 0.01, "RPBE": -0.04}, {"member": "Cu(111)", "r²SCAN+rVV10": 0.02, "PBEsol": 0.09, "rev-vdW-DF2": 0.06, "RPBE": 0.02}, {"member": "Ir(100)", "r²SCAN+rVV10": 0.0, "PBEsol": 0.06, "rev-vdW-DF2": 0.04, "RPBE": 0.03}, {"member": "Ir(110)", "r²SCAN+rVV10": 0.28, "PBEsol": 0.39, "rev-vdW-DF2": 0.33, "RPBE": 0.27}, {"member": "Ir(111)", "note": "Its own record lists doubts.", "r²SCAN+rVV10": -0.02, "PBEsol": 0.12, "rev-vdW-DF2": 0.08, "RPBE": 0.04}, {"member": "Mo(100)", "note": "Its own record lists doubts.", "r²SCAN+rVV10": 0.0, "PBEsol": 0.16, "rev-vdW-DF2": 0.08, "RPBE": -0.03}, {"member": "Mo(110)", "note": "Its own record lists doubts.", "r²SCAN+rVV10": 0.02, "PBEsol": 0.12, "rev-vdW-DF2": 0.08, "RPBE": 0.03}, {"member": "Nb(110)", "r²SCAN+rVV10": 0.13, "PBEsol": 0.24, "rev-vdW-DF2": 0.2, "RPBE": 0.14}, {"member": "Os(0001)", "r²SCAN+rVV10": -0.06, "PBEsol": 0.08, "rev-vdW-DF2": 0.04, "RPBE": -0.01}, {"member": "Pd(100)", "note": "Its own record lists doubts.", "r²SCAN+rVV10": 0.0, "PBEsol": 0.09, "rev-vdW-DF2": 0.06, "RPBE": 0.02}, {"member": "Pd(110)", "note": "Its own record lists doubts.", "r²SCAN+rVV10": 0.54, "PBEsol": 0.7, "rev-vdW-DF2": 0.65, "RPBE": 0.59}, {"member": "Pd(111)", "note": "Its own record lists doubts.", "r²SCAN+rVV10": 0.08, "PBEsol": 0.18, "rev-vdW-DF2": 0.14, "RPBE": 0.11}, {"member": "Pt(100)", "note": "Its own record lists doubts.", "r²SCAN+rVV10": 0.0, "PBEsol": 0.11, "rev-vdW-DF2": 0.08, "RPBE": 0.05}, {"member": "Pt(110)", "note": "Its own record lists doubts.", "r²SCAN+rVV10": 0.62, "PBEsol": 0.76, "rev-vdW-DF2": 0.7, "RPBE": 0.62}, {"member": "Pt(111)", "note": "Its own record lists doubts.", "r²SCAN+rVV10": 0.05, "PBEsol": 0.2, "rev-vdW-DF2": 0.15, "RPBE": 0.1}, {"member": "Re(0001)", "note": "Its own record lists doubts.", "r²SCAN+rVV10": -0.02, "PBEsol": 0.12, "rev-vdW-DF2": 0.02, "RPBE": -0.01}, {"member": "Rh(100)", "r²SCAN+rVV10": 0.03, "PBEsol": 0.09, "rev-vdW-DF2": 0.07, "RPBE": 0.06}, {"member": "Rh(110)", "note": "Its own record lists doubts.", "r²SCAN+rVV10": 0.28, "PBEsol": 0.39, "rev-vdW-DF2": 0.34, "RPBE": 0.29}, {"member": "Rh(111)", "note": "Its own record lists doubts.", "r²SCAN+rVV10": 0.01, "PBEsol": 0.12, "rev-vdW-DF2": 0.09, "RPBE": 0.05}, {"member": "Ru(0001)", "note": "Its own record lists doubts.", "r²SCAN+rVV10": -0.04, "PBEsol": 0.08, "rev-vdW-DF2": 0.05, "RPBE": 0.02}, {"member": "Ta(110)", "r²SCAN+rVV10": 0.14, "PBEsol": 0.26, "rev-vdW-DF2": 0.22, "RPBE": 0.16}, {"member": "Ti(0001)", "note": "Its own record lists doubts.", "r²SCAN+rVV10": 0.29, "PBEsol": 0.54, "rev-vdW-DF2": 0.43, "RPBE": 0.31}, {"member": "TiN(111), with a full layer of O in the places of the next N", "r²SCAN+rVV10": 0.01, "PBEsol": 0.01, "rev-vdW-DF2": -0.03, "RPBE": -0.08}, {"member": "V(100)", "note": "Its own record lists doubts.", "r²SCAN+rVV10": -0.08, "PBEsol": 0.02, "rev-vdW-DF2": -0.02, "RPBE": -0.09}, {"member": "V(110)", "note": "Its own record lists doubts.", "r²SCAN+rVV10": -0.03, "PBEsol": 0.07, "rev-vdW-DF2": 0.04, "RPBE": 0.01}, {"member": "W(100)", "note": "Its own record lists doubts.", "r²SCAN+rVV10": -0.08, "PBEsol": 0.15, "rev-vdW-DF2": 0.08, "RPBE": -0.05}, {"member": "W(110)", "r²SCAN+rVV10": 0.01, "PBEsol": 0.12, "rev-vdW-DF2": 0.07, "RPBE": 0.02}, {"member": "Zn(0001)", "r²SCAN+rVV10": -0.06, "PBEsol": 0.04, "rev-vdW-DF2": 0.02, "RPBE": -0.02}, {"member": "bare MgO(100)", "r²SCAN+rVV10": -0.29, "PBEsol": -0.4, "rev-vdW-DF2": -0.37}, {"member": "bare TaC(100)", "r²SCAN+rVV10": -0.46, "PBEsol": -0.42, "rev-vdW-DF2": -0.47, "RPBE": -0.49}, {"member": "bare TiC(100)", "r²SCAN+rVV10": -0.37, "PBEsol": -0.51, "rev-vdW-DF2": -0.51, "RPBE": -0.48}, {"member": "bare TiN(100)", "r²SCAN+rVV10": -0.51, "PBEsol": -0.5, "rev-vdW-DF2": -0.51, "RPBE": -0.49}, {"member": "bare TiN(111), ending in Ti", "note": "Its own record lists doubts.", "r²SCAN+rVV10": 0.24, "PBEsol": 0.31, "rev-vdW-DF2": 0.25, "RPBE": 0.16}, {"member": "bare ZrN(100)", "r²SCAN+rVV10": -0.4, "PBEsol": -0.39, "rev-vdW-DF2": -0.46, "RPBE": -0.51}, {"member": "fcc Co(100)", "note": "Its own record lists doubts.", "r²SCAN+rVV10": 0.04, "PBEsol": 0.09, "rev-vdW-DF2": 0.07, "RPBE": 0.05}, {"member": "fcc Co(110)", "r²SCAN+rVV10": 0.12, "PBEsol": 0.2, "rev-vdW-DF2": 0.18, "RPBE": 0.15}, {"member": "fcc Co(111)", "note": "Its own record lists doubts.", "r²SCAN+rVV10": 0.06, "PBEsol": 0.16, "rev-vdW-DF2": 0.12, "RPBE": 0.07}, {"member": "graphene", "r²SCAN+rVV10": 0.16, "PBEsol": -0.04, "rev-vdW-DF2": 0.09}, {"member": "monolayer h-BN", "r²SCAN+rVV10": 0.02, "PBEsol": -0.01, "rev-vdW-DF2": 0.03}], "agreement": {"margin": 0.04, "PBEsol against r²SCAN+rVV10": {"on_each_member's_sign": {"agree": 22, "disagree": 2, "too_close_to_tell": 23}, "on_each_pair's_order": {"agree": 744, "disagree": 46, "too_close_to_tell": 291}, "mean_difference": 0.0779, "mean_absolute_difference_as_percent_of_the_mean_size": 62.6, "mean_absolute_difference_in_changes_between_members_as_percent_of_their_mean_size": 32.6}, "rev-vdW-DF2 against r²SCAN+rVV10": {"on_each_member's_sign": {"agree": 23, "disagree": 1, "too_close_to_tell": 23}, "on_each_pair's_order": {"agree": 764, "disagree": 11, "too_close_to_tell": 306}, "mean_difference": 0.0434, "mean_absolute_difference_as_percent_of_the_mean_size": 39.6, "mean_absolute_difference_in_changes_between_members_as_percent_of_their_mean_size": 24.4}, "RPBE against r²SCAN+rVV10": {"on_each_member's_sign": {"agree": 23, "disagree": 0, "too_close_to_tell": 21}, "on_each_pair's_order": {"agree": 687, "disagree": 5, "too_close_to_tell": 254}, "mean_difference": 0.00341, "mean_absolute_difference_as_percent_of_the_mean_size": 22.1, "mean_absolute_difference_in_changes_between_members_as_percent_of_their_mean_size": 18.6}}}, {"quantity": "the first layer buried under the substrate's top one, over lying on it, in eV per atom", "methods_and_checks": ["Slab DFT in our DFT code, on pseudomorphic layers in the face's smallest cell, whose stacking r²SCAN+rVV10 chose and each method relaxed (VASP's values are single points). A negative first layer wets. This method missed our own mark against measurements. In r²SCAN+rVV10 the first layer's sign gave the observed growth in 29 of 35 pairs, and wrongly said 'wets' in 1 and 'does not wet' in 5, while guessing that metals alone are wetted gets 29. Most of the latter misses are cobalt's. Real growth needn't be in equilibrium, and no nitride or carbide was among those pairs. On twelve of their own faces, metals' layers, which should be zero, were within 0.04 eV of it (about 1% of their cohesive energies). The smallest cell can hold a layer that isn't stable. "], "members": [{"member": "Ag(100)", "r²SCAN+rVV10": -0.44, "PBEsol": -0.57, "rev-vdW-DF2": -0.54, "RPBE": -0.56, "r²SCAN+rVV10 in VASP": -0.48}, {"member": "Ag(110)", "note": "Its own record lists doubts.", "r²SCAN+rVV10": -0.21, "PBEsol": -0.28, "rev-vdW-DF2": -0.27, "RPBE": -0.3}, {"member": "Ag(111)", "r²SCAN+rVV10": -0.34, "PBEsol": -0.45, "rev-vdW-DF2": -0.42, "RPBE": -0.44}, {"member": "Au(100)", "r²SCAN+rVV10": -0.83, "PBEsol": -0.9, "rev-vdW-DF2": -0.87, "RPBE": -0.9}, {"member": "Au(110)", "note": "A stack of 1 under which the substrate had torn or sheared, by over 0.8 Å, was 0.08 eV lower in r²SCAN+rVV10, and was set aside. Its own record lists doubts.", "r²SCAN+rVV10": -0.2, "PBEsol": -0.24, "rev-vdW-DF2": -0.24, "RPBE": -0.29}, {"member": "Au(111)", "r²SCAN+rVV10": -0.65, "PBEsol": -0.72, "rev-vdW-DF2": -0.69, "RPBE": -0.72}, {"member": "Co(0001)", "note": "Its own record lists doubts.", "r²SCAN+rVV10": -0.1, "PBEsol": -0.03, "rev-vdW-DF2": -0.04, "RPBE": -0.07}, {"member": "Cu(100)", "r²SCAN+rVV10": -0.2, "PBEsol": -0.32, "rev-vdW-DF2": -0.32, "RPBE": -0.3}, {"member": "Cu(110)", "r²SCAN+rVV10": -0.21, "PBEsol": -0.32, "rev-vdW-DF2": -0.32, "RPBE": -0.3}, {"member": "Cu(111)", "r²SCAN+rVV10": -0.18, "PBEsol": -0.25, "rev-vdW-DF2": -0.25, "RPBE": -0.24}, {"member": "Ir(100)", "r²SCAN+rVV10": 0.09, "PBEsol": -0.06, "rev-vdW-DF2": -0.05, "RPBE": -0.02}, {"member": "Ir(110)", "r²SCAN+rVV10": 0.55, "PBEsol": 0.48, "rev-vdW-DF2": 0.42, "RPBE": 0.39}, {"member": "Ir(111)", "note": "Its own record lists doubts.", "r²SCAN+rVV10": -0.35, "PBEsol": -0.4, "rev-vdW-DF2": -0.38, "RPBE": -0.39}, {"member": "Mo(100)", "note": "Its own record lists doubts.", "r²SCAN+rVV10": 0.68, "PBEsol": 0.5, "rev-vdW-DF2": 0.49, "RPBE": 0.5}, {"member": "Mo(110)", "note": "Its own record lists doubts.", "r²SCAN+rVV10": 0.46, "PBEsol": 0.35, "rev-vdW-DF2": 0.38, "RPBE": 0.42}, {"member": "Nb(110)", "r²SCAN+rVV10": 0.12, "PBEsol": -0.07, "rev-vdW-DF2": -0.01, "RPBE": 0.1}, {"member": "Os(0001)", "r²SCAN+rVV10": 0.34, "PBEsol": 0.17, "rev-vdW-DF2": 0.19, "RPBE": 0.24}, {"member": "Pd(100)", "note": "Its own record lists doubts.", "r²SCAN+rVV10": -0.82, "PBEsol": -0.81, "rev-vdW-DF2": -0.79, "RPBE": -0.84}, {"member": "Pd(110)", "note": "Its own record lists doubts.", "r²SCAN+rVV10": -0.21, "PBEsol": -0.22, "rev-vdW-DF2": -0.23, "RPBE": -0.3}, {"member": "Pd(111)", "note": "Its own record lists doubts.", "r²SCAN+rVV10": -0.72, "PBEsol": -0.74, "rev-vdW-DF2": -0.71, "RPBE": -0.75}, {"member": "Pt(100)", "note": "Its own record lists doubts.", "r²SCAN+rVV10": -0.93, "PBEsol": -0.85, "rev-vdW-DF2": -0.84, "RPBE": -0.89}, {"member": "Pt(110)", "note": "Its own record lists doubts.", "r²SCAN+rVV10": 0.03, "PBEsol": 0.02, "rev-vdW-DF2": -0.02, "RPBE": -0.1}, {"member": "Pt(111)", "note": "Its own record lists doubts.", "r²SCAN+rVV10": -0.95, "PBEsol": -0.92, "rev-vdW-DF2": -0.89, "RPBE": -0.93}, {"member": "Re(0001)", "note": "Its own record lists doubts.", "r²SCAN+rVV10": 0.4, "PBEsol": 0.17, "rev-vdW-DF2": 0.17, "RPBE": 0.27}, {"member": "Rh(100)", "r²SCAN+rVV10": -0.26, "PBEsol": -0.26, "rev-vdW-DF2": -0.24, "RPBE": -0.26}, {"member": "Rh(110)", "note": "Its own record lists doubts.", "r²SCAN+rVV10": 0.13, "PBEsol": 0.14, "rev-vdW-DF2": 0.11, "RPBE": 0.04}, {"member": "Rh(111)", "note": "Its own record lists doubts.", "r²SCAN+rVV10": -0.41, "PBEsol": -0.38, "rev-vdW-DF2": -0.36, "RPBE": -0.4}, {"member": "Ru(0001)", "note": "Its own record lists doubts.", "r²SCAN+rVV10": 0.19, "PBEsol": 0.07, "rev-vdW-DF2": 0.1, "RPBE": 0.12}, {"member": "Ta(110)", "r²SCAN+rVV10": 0.28, "PBEsol": 0.0, "rev-vdW-DF2": 0.06, "RPBE": 0.2}, {"member": "Ti(0001)", "note": "Its own record lists doubts.", "r²SCAN+rVV10": -0.1, "PBEsol": -0.27, "rev-vdW-DF2": -0.24, "RPBE": -0.12}, {"member": "V(100)", "note": "Its own record lists doubts.", "r²SCAN+rVV10": -0.09, "PBEsol": -0.05, "rev-vdW-DF2": -0.02, "RPBE": -0.01}, {"member": "V(110)", "note": "Its own record lists doubts.", "r²SCAN+rVV10": 0.14, "PBEsol": 0.0, "rev-vdW-DF2": 0.04, "RPBE": 0.12}, {"member": "W(100)", "note": "Its own record lists doubts.", "r²SCAN+rVV10": 1.05, "PBEsol": 0.89, "rev-vdW-DF2": 0.86, "RPBE": 0.93}, {"member": "W(110)", "r²SCAN+rVV10": 0.72, "PBEsol": 0.52, "rev-vdW-DF2": 0.54, "RPBE": 0.62}, {"member": "Zn(0001)", "r²SCAN+rVV10": -0.68, "PBEsol": -0.74, "rev-vdW-DF2": -0.68, "RPBE": -0.63}, {"member": "fcc Co(100)", "note": "Its own record lists doubts.", "r²SCAN+rVV10": 0.01, "PBEsol": 0.03, "rev-vdW-DF2": 0.02, "RPBE": 0.01}, {"member": "fcc Co(110)", "r²SCAN+rVV10": 0.2, "PBEsol": 0.09, "rev-vdW-DF2": 0.08, "RPBE": 0.09}, {"member": "fcc Co(111)", "note": "Its own record lists doubts.", "r²SCAN+rVV10": -0.11, "PBEsol": -0.05, "rev-vdW-DF2": -0.06, "RPBE": -0.07}], "agreement": {"margin": 0.04, "PBEsol against r²SCAN+rVV10": {"on_each_member's_sign": {"agree": 31, "disagree": 2, "too_close_to_tell": 5}, "on_each_pair's_order": {"agree": 623, "disagree": 14, "too_close_to_tell": 66}, "mean_difference": -0.0755, "mean_absolute_difference_as_percent_of_the_mean_size": 24.8, "mean_absolute_difference_in_changes_between_members_as_percent_of_their_mean_size": 19.2}, "rev-vdW-DF2 against r²SCAN+rVV10": {"on_each_member's_sign": {"agree": 31, "disagree": 1, "too_close_to_tell": 6}, "on_each_pair's_order": {"agree": 626, "disagree": 5, "too_close_to_tell": 72}, "mean_difference": -0.0637, "mean_absolute_difference_as_percent_of_the_mean_size": 23.1, "mean_absolute_difference_in_changes_between_members_as_percent_of_their_mean_size": 18.6}, "RPBE against r²SCAN+rVV10": {"on_each_member's_sign": {"agree": 33, "disagree": 0, "too_close_to_tell": 5}, "on_each_pair's_order": {"agree": 642, "disagree": 1, "too_close_to_tell": 60}, "mean_difference": -0.0574, "mean_absolute_difference_as_percent_of_the_mean_size": 18.9, "mean_absolute_difference_in_changes_between_members_as_percent_of_their_mean_size": 13.3}}}]}